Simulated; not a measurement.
{"formula": "LiGdAu2", "space_group": "P6_3/mmc", "property": "orbital make-up of the electronic states", "method": {"name": "r²SCAN, with Löwdin's projections of the states", "program": "our DFT code", "known_error": "In our tests on 61 crystals, our DFT code and VASP agreed within 0.05 eV on a centre and 1 point on a share nine times in ten, but another choice of orbitals often changes a share by 10 to 60% of itself, and typically moves a centre by 0.1 eV, or by 0.3 for an early metal's d and 0.7 for a metal's p."}, "notes": ["Our DFT code projects the states on free atoms' orbitals, made orthogonal by Löwdin's method, and our own script averages over energy, so counts and shares are approximate.", "A shell's centre is the mean energy of the middle 80% of its filled states, over all its element's atoms, and its marks are the means around their 10% and 90% points. Its count includes its share of the bonds, so a formally empty shell has one too.", "r²SCAN puts Gd's filled 4f states about 3 eV too high, and its empty ones too low.", "Energies are from the Fermi level, and states are counted down to −12 eV, or −17 for Gd 5d. A shell may have gaps between its marks, so its centre is a mean and needn't be a level. Weight in a distant band can pull a mark far out, and the centre too.", "Densities of states are of both spins, and are converged to about 5%, except beside narrow peaks and in dips. Those at the Fermi level are averaged over about 0.1 eV, so beside a steep edge they take in its tail.", "The d shell of Gd is wide enough to take in part of the neighbours' states, so its weight in the filled states and at the Fermi level can be too high.", "These states are calculated without spin–orbit coupling, which would split Au 5d and Gd 4f.", "The remaining notes are on the crystal's structure and ground state.", "r²SCAN can choose the wrong magnetic order in a metal."], "caution": "Some of these results are doubtful; see the notes after them.", "structure": {"cell": {"a": 4.528, "c": 9.196}, "sites": [["Li", "2a", 0, 0, 0], ["Gd", "2c", "1/3", "2/3", 0.25], ["Au", "4f", "1/3", "2/3", 0.5824]], "relaxed_in": "r²SCAN", "starting_structure": "a guess, made by putting other elements into another crystal's structure, and relaxing or resizing it with learned potentials"}, "values": {"filled_shells": {"Gd 5d": {"electrons_per_atom": 2.2, "centre_eV": -2.68, "lower_mark_eV": -6.0, "upper_mark_eV": -0.2}, "Gd 4f": {"electrons_per_atom": 7.1, "centre_eV": -5.74, "lower_mark_eV": -5.9, "upper_mark_eV": -5.4}, "Au 5d": {"electrons_per_atom": 9.6, "centre_eV": -4.94, "lower_mark_eV": -5.9, "upper_mark_eV": -3.8}}, "states_at_the_fermi_level_per_eV_per_atom": 0.52, "mean_states_per_eV_per_atom_in_ranges_from_the_fermi_level": {"−1.5 to 0 eV": 0.35, "−0.3 to 0 eV": 0.52, "0 to 0.3 eV": 0.58, "0 to 1.5 eV": 1.4}, "shares_at_the_fermi_level_percent": {"Gd 5d": 48, "Au 5d": 5, "Gd 4f": 3, "the rest": 44}, "states_at_the_fermi_level_per_eV_per_atom_of_its_element": {"Gd 5d": 1.0, "Gd 4f": 0.057, "Au 5d": 0.052}}, "ground_state": {"method": "r²SCAN", "program": "our DFT code", "energy_above_hull_meV_per_atom": 0, "magnetic_order": "antiferromagnetic"}, "notes_on_the_results": {"notes": ["Within 1.5 eV of the Fermi level the density of states, per eV and atom and averaged over about 0.1 eV, is highest (6.88) at +1.45 eV. Within 1.5 eV of the Fermi level it is lowest (0.18) at −1.35 eV.", "The rest of the states lies in shells that aren't named, such as most elements' outer s, or in no orbital, as between the atoms. At the Fermi level it is so large that the named shells are a poor description. Most metals' empty p shells aren't projected on, so their neighbours' counts and shares take in part of that weight.", "The remaining notes are on the crystal's structure and ground state.", "Learned potentials relaxed some other structures of this formula and put them higher, and DFT didn't calculate them, so one may still be lower.", "In its magnetic order, a distortion strains the crystal by up to 0.2%, which is averaged out in the structure that is given."]}, "run_times": {"this_property": ["Our DFT code, r²SCAN single point with density of states (16 atoms, 160 k-points, 945-point k-mesh for the density of states, spin-polarised): 1.8 min on 16 vCPUs (Intel Xeon)."]}}